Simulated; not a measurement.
{"formula": "GaMo4Te8", "space_group": "F-43m", "property": "effective masses", "method": {"name": "r²SCAN+rVV10 without spin–orbit coupling or phonons, as the bare bands' conductivity masses, averaged over each edge's carriers at 300 K", "program": "The DFT code and BoltzTraP2 26.3.1"}, "notes": ["The distance to the next band is the least at one k-point, among the states within 0.1 eV of the edge.", "The masses are averaged over magnetic domains.", "A density-of-states mass is that of one band with both spins which would hold as many carriers.", "Spin–orbit coupling on its heavy atoms can change the masses markedly.", "The moments are held in their order, which a real crystal may have lost at 300 K. Another order, even of nearly the same energy, can halve or double a heavy mass.", "Coordinates of k are in the reciprocal axes of the conventional cell.", "The remaining notes are on the crystal's structure and ground state.", "r²SCAN+rVV10 can choose the wrong magnetic order, or give one to a crystal that really has none."], "caution": "Some of these results are doubtful; see the notes after them.", "structure": {"cell": {"a": 10.927}, "sites": [["Ga", "4a", 0, 0, 0], ["Mo", "16e", 0.4022, 0.4022, 0.4022], ["Te", "16e", 0.1378, 0.1378, 0.1378], ["Te", "16e", 0.6369, 0.6369, 0.6369]], "relaxed_in": "r²SCAN+rVV10", "starting_structure": "a guess, made by putting other elements into another crystal's structure, and relaxing or resizing it with learned potentials"}, "values": {"electron_mass_mₑ": 8.0, "electron_density_of_states_mass_mₑ": 5.8, "effective_density_of_conduction_states_at_300_K_per_cm3": 3.5e+20, "conduction_bottom_at": "W", "distance_to_the_next_conduction_band_of_its_spin_eV": 0.6, "distance_to_the_conduction_bottom_of_the_other_spin_eV": 0.6, "hole_mass_mₑ": 3.4, "hole_density_of_states_mass_mₑ": 4.0, "effective_density_of_valence_states_at_300_K_per_cm3": 2e+20, "valence_top_at": "X", "distance_to_the_next_valence_band_of_its_spin_eV": 0.11, "distance_to_the_valence_top_of_the_other_spin_eV": 0.15}, "ground_state": {"method": "r²SCAN+rVV10", "program": "dft", "energy_above_hull_meV_per_atom": 14, "magnetic_order": "ferromagnetic", "kind_of_order_is_decided_in_this_method": false}, "notes_on_the_results": {"notes": ["HSE06 puts the valence top near k = (0.67, 0, 0), so the holes' masses may differ from these.", "The gap of these bands, 0.24 eV, is well under HSE06's, 0.75, but HSE06 can overstate the gaps of such compounds, so either may be the nearer.", "The real crystal may be a metal, without these band edges.", "The remaining notes are on the crystal's structure and ground state.", "The magnetic order is undecided, since no other order was obtained on this structure.", "A distortion to a lower symmetry strains the crystal by up to 0.9% and shifts atoms by up to 0.06 Å, which is averaged out in the structure that is given.", "In r²SCAN+rVV10, a gap as narrow as this crystal's is often half the real one, or less."], "on_the_method": {"known_error": "We have no test on magnets or on bands as narrow as its electrons' and holes', whose masses depend strongly on the functional, and whose real carriers often hop as small polarons."}}, "run_times": {"this_property": ["r²SCAN+rVV10 single point with band energies, 5 runs (13 atoms, 432 k-points, spin-polarised): from 42 s (bands at 38 k-points) to 2.6 min (bands at 320 k-points) on 16 vCPUs, summing to 7.3 min.", "BoltzTraP2, band interpolation and Boltzmann transport (13 atoms, 7 bands, 335 irreducible k-points): 7 s on 4 vCPUs (AMD EPYC).", "Together these used 2.0 vCPU-hours."]}}